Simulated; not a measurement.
{"formula": "RaSi6N8", "space_group": "Imm2", "property": "effective masses", "method": {"name": "r²SCAN without spin–orbit coupling or phonons, as the bare bands' conductivity masses, averaged over each edge's carriers at 300 K", "program": "The DFT code and BoltzTraP2 26.3.1", "known_error": "In our tests against HSE06 with spin–orbit coupling, r²SCAN's mean masses were 8% off for the electrons of 12 semiconductors and 13% off for the holes of nine, which were mostly too light."}, "notes": ["A carrier's mass is the harmonic mean over directions.", "The distance to the next band is the least at one k-point, among the states within 0.1 eV of the edge.", "Coordinates of k are in the reciprocal axes of the conventional cell.", "The remaining notes are on the crystal's structure and ground state.", "Nearly all the compounds of Ra from which the hull is built are copies of like elements' compounds, so a missing competing phase is likelier than usual.", "The gap in r²SCAN is typically 20 to 30% too narrow, by our tests."], "values": {"electron_mass_mₑ": 1.2, "electron_masses_by_direction_mₑ": {"along a": 1.0, "along b": 1.2, "along c": 1.8}, "electron_density_of_states_mass_mₑ": 1.9, "effective_density_of_conduction_states_at_300_K_per_cm3": 6.4e+19, "conduction_bottom_at": "near k = (0, 1, 0.17)", "distance_to_the_next_conduction_band_eV": 0.8, "hole_mass_mₑ": 1.9, "hole_masses_by_direction_mₑ": {"along a": 1.3, "along b": 1.7, "along c": 4.7}, "hole_density_of_states_mass_mₑ": 4.6, "effective_density_of_valence_states_at_300_K_per_cm3": 2.5e+20, "valence_top_at": "zone-boundary point k = (0.5, 0, 0.5)", "distance_to_the_next_valence_band_eV": 0.41}, "structure": {"cell": {"a": 7.979, "b": 9.4, "c": 4.855}, "sites": [["Ra", "2a", 0, 0, 0], ["Si", "4d", 0, 0.3706, 0.515], ["Si", "8e", 0.1998, 0.3389, 1.0114], ["N", "4c", 0.2194, 0, 0.4601], ["N", "4d", 0, 0.3179, 0.8597], ["N", "8e", 0.1782, 0.296, 0.3614]], "relaxed_in": "r²SCAN", "starting_structure": "a guess, made by putting other elements into another crystal's structure, with its cell estimated from like compounds, by learned potentials and a fit to DFT's volumes"}, "ground_state": {"method": "r²SCAN", "program": "dft", "energy_above_hull_meV_per_atom": 0, "magnetic_order": "none"}, "run_times": {"this_property": ["r²SCAN single point with band energies, 2 runs (15 atoms, 45 k-points): 15 s (bands at 2 k-points) and 19 s (bands at 54 k-points) on 4 vCPUs (Intel Xeon).", "r²SCAN single point with band energies, 4 runs (15 atoms, 45 k-points): from 24 s (bands at 320 k-points) to 42 s (bands at 257 k-points) on 16 vCPUs (Intel Xeon), summing to 2.3 min.", "BoltzTraP2, band interpolation and Boltzmann transport (15 atoms, 3 bands, 564 irreducible k-points): 4 s on 4 vCPUs (Intel Xeon).", "Together these used 40 vCPU-minutes."]}}